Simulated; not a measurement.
{"property": "how strain changes a point defect's energies", "host": "diamond", "formula": "C", "defect": "Al on a site of C paired with Al on a site of C", "symbol": "Al_C–Al_C", "method": "Plane-wave PAW DFT, in a supercell of 256 sites with one k-point away from Γ, Gaussian smearing of 0.01 eV and no symmetry, at 0 K and without vibrations, dispersion or spin–orbit coupling. Each charge starts from its own lowest site, structure and spin, which a search of many sites, rebonded shapes and random moves had found in r²SCAN and HSE06, without strain and with an older build. Other low shapes or spins were tried again here, and any that came lower was taken. HSE06 relaxed the atoms to 0.005 eV/Å without strain, and to 0.01 at each strain of the series. DD-r²SCAN and r²SCAN each moved the atoms again, without strain. Each method has its own lattice and elastic constants, and its cutoff's middle is 390 eV in HSE06, 450 eV in DD-r²SCAN and 450 eV in r²SCAN. DD-r²SCAN is a dielectric-dependent global hybrid on r²SCAN, whose 17.3% of exact exchange is the inverse of r²SCAN's optical permittivity. G₀W₀ gives only the slope of the host's gap, on r²SCAN's orbitals and lattice and among 6×6×6 k-points. Each relaxed cell was searched for lower electronic states, with an open shell's net spin held. A strained one starts from the unstrained structure and magnetic order, so another form may come lower under strain. Dipoles come from the stress less the perfect supercell's, averaged over the defect's own symmetry. Charged formation energies have Kumagai and Oba's correction, with r²SCAN's static permittivity and its slope in the strain. Their dipoles take the band edge's own slope, in place of the program's estimated offset.", "known_error": "Against measurements, and as a share of their mean size, HSE06 missed the volumes of 12 dopants in Si, Ge, GaAs and diamond by 20% on average, the pressure shifts of 16 levels in Si, Ge, GaAs and InP by 19%, and the traceless dipoles of 6 defects in Si and diamond by 26%, with every clear sign right. Most of those levels' shifts are largely the band's own. No other host was checked, and so no oxide or nitride.", "definitions": "Strain and stress are positive in tension. The conventional cell's a lies along x and its b in the plane of x and y, and tensors are listed as xx, yy, zz, yz, xz and xy. The elastic dipole is minus the formation energy's slope in the strain, with the atoms' chemical potentials fixed. The relaxation volume is that energy's slope in the pressure, where 1 Å³ is 6.24 meV/GPa. It's the crystal's change of volume at a fixed number of sites. An atom's listed neighbours are only its nearest, and may leave out bonds that are over about a tenth longer. A charged defect's values depend on where its electrons go, and have the Fermi level tied to the valence band's top unless they name the conduction band. Where a strain splits either edge, dipoles and slopes take its mean, while the series takes the highest valence state and the lowest conduction one. Under biaxial strain the crystal is a film on the named plane with a free face, and under uniaxial stress a bar along the named direction with free sides, both by linear elasticity. Slopes are for the printed orientation under each equivalent plane or direction. The series takes at each sign the one that lowers the energy most, as if the defect could turn. Each charge is oriented and turned by itself, so the difference of two charges' printed slopes needn't be a level's.", "notes": ["At the charge -1: In the search this pair lay above its separated parts at every Fermi level, so it isn't bound, and would last only while they can't move.", "By the search it can also take the charge -2, at which it wasn't strained."], "host_crystal": {"space_group": "Fd-3m", "a_b_c_Å": {"HSE06": [3.545, 3.545, 3.545], "DD-r²SCAN": [3.546, 3.546, 3.546], "r²SCAN": [3.56, 3.56, 3.56]}, "volume_per_atom_Å3": {"HSE06": 5.57, "DD-r²SCAN": 5.57, "r²SCAN": 5.64}, "bulk_modulus_GPa": {"HSE06": 471, "DD-r²SCAN": 471, "r²SCAN": 451}, "elastic_constants_in_HSE06_GPa": {"C11": 1138, "C12": 137, "C44": 609}, "band_gap_eV": {"HSE06": 5.33, "DD-r²SCAN": 5.62, "r²SCAN": 4.36}, "gap_under_pressure_meV_per_GPa": {"HSE06": 5.3, "DD-r²SCAN": 5.4, "r²SCAN": 5.1, "G₀W₀": 6.2}, "dipole_to_add_per_unit_charge_for_the_conduction_band_in_HSE06_eV": [2.5, 2.5, 2.5, 0.0, 0.0, 0.0]}, "states": [{"charge": 1, "net_spin_μB": 1, "structure_in_HSE06": {"point_group_within_0.04_Å": "m", "in_words": "One Al has 3 C at 1.86 to 1.95 Å and 1 Al at 2.17 Å, and lies 0.45 Å from a site of C, which in the perfect crystal has 4 neighbours at a mean 1.53 Å. One Al lies between the sites, with 6 C at 1.78 to 1.85 Å, 3 C at 2.11 to 2.12 Å and 1 Al at 2.17 Å. A site of C, which in the perfect crystal has 4 neighbours at a mean 1.53 Å, is empty, with 1 Al at 1.09 Å and 3 C at 1.72 Å from its middle. The largest moments, in μB, are 0.30 on C.", "nearest_atoms_Å": ["Al -0.61 0.61 -0.65", "Al 0.62 -0.62 0.64", "C 0.93 -0.93 -1.09", "C -1.10 -0.94 0.94", "C 0.94 1.10 0.94", "C 1.83 -1.83 -0.06", "C -0.08 -1.84 1.85", "C 1.84 0.08 1.85", "C 0.12 1.87 -1.81", "C -1.87 -0.12 -1.81", "C -1.88 1.88 0.14", "C 0.88 -0.88 2.72", "C 0.87 -2.71 0.89", "C 2.71 -0.87 0.89"]}, "Bader_charges_and_volumes_in_HSE06": "Al +2.38 e and 3.4 Å³; Al +2.47 e and 2.6 Å³", "elastic_dipole_eV": {"HSE06": [48.6, 48.6, 43.1, 10.8, -10.8, 14.8], "DD-r²SCAN": [48.8, 48.8, 43.0, 10.9, -10.9, 14.8], "r²SCAN": [47.7, 47.7, 42.4, 10.7, -10.7, 14.4]}, "relaxation_volume_Å3": {"HSE06": 15.9, "DD-r²SCAN": 16.0, "r²SCAN": 16.3}, "relaxation_volume_with_the_Fermi_level_at_the_conduction_band_Å3": {"HSE06": 16.8, "DD-r²SCAN": 16.8, "r²SCAN": 17.2}, "slopes_of_the_formation_energy": {"meV_per_%_of_biaxial_strain": {"(0 0 1)": {"HSE06": -868, "DD-r²SCAN": -881, "r²SCAN": -864}, "(0 1 0), (1 0 0)": {"HSE06": -800, "DD-r²SCAN": -810, "r²SCAN": -799}}, "meV_per_%_of_strain_under_uniaxial_stress": {"[1 1 0]": {"HSE06": -579, "DD-r²SCAN": -585, "r²SCAN": -572}, "[1 -1 0]": {"HSE06": -280, "DD-r²SCAN": -286, "r²SCAN": -280}, "[1 0 -1], [0 1 1]": {"HSE06": -505, "DD-r²SCAN": -511, "r²SCAN": -503}, "[1 0 1], [0 1 -1]": {"HSE06": -287, "DD-r²SCAN": -291, "r²SCAN": -286}}}}, {"charge": 0, "net_spin_μB": 0, "structure_in_HSE06": {"point_group_within_0.04_Å": "3m", "in_words": "One Al has 3 C at 1.84 Å and 1 Al at 2.20 Å, and lies 0.36 Å from a site of C, which in the perfect crystal has 4 neighbours at a mean 1.53 Å. One Al lies between the sites, with 6 C at 1.77 to 1.88 Å, 3 C at 2.15 Å and 1 Al at 2.20 Å. A site of C, which in the perfect crystal has 4 neighbours at a mean 1.53 Å, is empty, with 1 Al at 1.18 Å and 3 C at 1.73 Å from its middle.", "nearest_atoms_Å": ["Al -0.65 0.65 -0.65", "Al 0.62 -0.62 0.62", "C 0.97 -0.97 -1.07", "C -1.07 -0.97 0.97", "C 0.97 1.07 0.97", "C 0.16 1.81 -1.81", "C -1.81 -0.16 -1.81", "C -1.81 1.81 0.16", "C 1.86 -1.86 -0.04", "C -0.04 -1.86 1.86", "C 1.86 0.04 1.86", "C 0.91 -2.73 0.91", "C 2.73 -0.91 0.91", "C 0.91 -0.91 2.73"]}, "Bader_charges_and_volumes_in_HSE06": "Al +2.40 e and 3.3 Å³; Al +2.46 e and 2.7 Å³", "elastic_dipole_eV": {"HSE06": [47.7, 47.7, 47.7, 14.2, -14.2, 14.2], "DD-r²SCAN": [47.7, 47.7, 47.7, 14.2, -14.2, 14.2], "r²SCAN": [46.7, 46.7, 46.7, 13.7, -13.7, 13.7]}, "relaxation_volume_Å3": {"HSE06": 16.2, "DD-r²SCAN": 16.2, "r²SCAN": 16.6}, "slopes_of_the_formation_energy": {"meV_per_%_of_biaxial_strain": {"(0 0 1), (0 1 0), (1 0 0)": {"HSE06": -838, "DD-r²SCAN": -849, "r²SCAN": -834}}, "meV_per_%_of_strain_under_uniaxial_stress": {"[1 1 0], [1 0 -1], [0 1 1]": {"HSE06": -558, "DD-r²SCAN": -564, "r²SCAN": -550}, "[1 -1 0], [1 0 1], [0 1 -1]": {"HSE06": -272, "DD-r²SCAN": -276, "r²SCAN": -272}}}}, {"charge": -1, "net_spin_μB": 1, "structure_in_HSE06": {"point_group_within_0.04_Å": "m", "in_words": "One Al has 3 C at 1.84 to 1.85 Å, 1 C at 2.02 Å and 1 Al at 2.21 Å, and lies 0.35 Å from a site of C, which in the perfect crystal has 4 neighbours at a mean 1.53 Å. One Al lies between the sites, with 4 C at 1.73 to 1.81 Å, 2 C at 1.96 Å, 2 C at 2.15 Å and 1 Al at 2.21 Å. A site of C, which in the perfect crystal has 4 neighbours at a mean 1.53 Å, is empty, with 1 Al at 1.20 Å and 3 C at 1.64 to 1.70 Å from its middle. The host's other largest moves are C by 0.50 Å. The largest moments, in μB, are 0.37 on C and 0.20 on C.", "nearest_atoms_Å": ["Al -0.62 0.67 -0.67", "Al 0.53 -0.67 0.67", "C -1.21 -0.70 0.70", "C 1.04 -0.95 -1.04", "C 1.04 1.04 0.95", "C 0.24 -1.93 1.93", "C -1.77 -0.13 -1.87", "C -1.77 1.87 0.13", "C 0.22 1.83 -1.83", "C 1.94 -1.83 -0.04", "C 1.94 0.04 1.83", "C 1.04 -2.73 0.92", "C 1.04 -0.92 2.73"]}, "Bader_charges_and_volumes_in_HSE06": "Al +2.41 e and 3.2 Å³; Al +2.46 e and 2.7 Å³", "elastic_dipole_eV": {"HSE06": [61.3, 47.7, 47.7, 10.4, -0.2, 0.2], "DD-r²SCAN": [61.4, 47.8, 47.8, 10.3, -0.2, 0.2], "r²SCAN": [60.0, 46.5, 46.5, 10.0, -0.1, 0.1]}, "relaxation_volume_Å3": {"HSE06": 17.8, "DD-r²SCAN": 17.8, "r²SCAN": 18.1}, "relaxation_volume_with_the_Fermi_level_at_the_conduction_band_Å3": {"HSE06": 16.9, "DD-r²SCAN": 16.9, "r²SCAN": 17.3}, "slopes_of_the_formation_energy": {"meV_per_%_of_biaxial_strain": {"(0 0 1), (0 1 0)": {"HSE06": -976, "DD-r²SCAN": -986, "r²SCAN": -965}, "(1 0 0)": {"HSE06": -807, "DD-r²SCAN": -820, "r²SCAN": -801}}, "meV_per_%_of_strain_under_uniaxial_stress": {"[1 1 0], [1 0 -1]": {"HSE06": -485, "DD-r²SCAN": -490, "r²SCAN": -477}, "[1 -1 0], [1 0 1]": {"HSE06": -481, "DD-r²SCAN": -486, "r²SCAN": -475}, "[0 1 1]": {"HSE06": -505, "DD-r²SCAN": -510, "r²SCAN": -497}, "[0 1 -1]": {"HSE06": -294, "DD-r²SCAN": -302, "r²SCAN": -294}}}}], "levels": [{"transition": "(+1/0)", "above_the_valence_band_eV": {"HSE06": 0.54, "DD-r²SCAN": 0.66, "r²SCAN": 0.21}, "growth_of_its_distance_from_the_valence_band_meV_per_GPa": {"HSE06": 2, "DD-r²SCAN": 2, "r²SCAN": 2}, "growth_of_its_distance_from_the_conduction_band_meV_per_GPa": {"HSE06": 3, "DD-r²SCAN": 4, "r²SCAN": 4}}, {"transition": "(0/-1)", "above_the_valence_band_eV": {"HSE06": 4.04, "DD-r²SCAN": 4.05, "r²SCAN": 3.33}, "growth_of_its_distance_from_the_valence_band_meV_per_GPa": {"HSE06": 10, "DD-r²SCAN": 10, "r²SCAN": 10}, "growth_of_its_distance_from_the_conduction_band_meV_per_GPa": {"HSE06": -4, "DD-r²SCAN": -4, "r²SCAN": -4}}], "agreement_of_the_methods": "Each of the defect's volumes and slopes has 3 methods. Of the 22 that aren't close to zero, they agree on every sign, and their range is a median 2% of the largest size. They agree on the order of the charges' volumes.", "series_in_HSE06": {"hydrostatic_pressure": {"volume_change_%": [-1.5, 0.0, 1.5], "pressure_GPa": [7.27, 0.0, -6.85], "band_gap_eV": [5.365, 5.327, 5.29], "charge_+1": {"change_in_formation_energy_meV": [707, 0, -694], "the_same_at_the_conduction_band_meV": [745, 0, -731], "mean_distance_from_Al_to_its_3_nearest_C_Å": [1.881, 1.888, 1.896], "mean_distance_from_Al_to_its_6_nearest_C_Å": [1.805, 1.815, 1.824]}, "charge_0": {"change_in_formation_energy_meV": [721, 0, -709], "mean_distance_from_Al_to_its_3_nearest_C_Å": [1.83, 1.836, 1.842], "mean_distance_from_Al_to_its_6_nearest_C_Å": [1.811, 1.821, 1.832]}, "charge_-1": {"change_in_formation_energy_meV": [791, 0, -780], "mean_distance_from_Al_to_its_4_nearest_C_Å": [1.833, 1.841, 1.848]}, "(+1/0)_above_the_valence_band_eV": [0.549, 0.535, 0.521], "(0/-1)_above_the_valence_band_eV": [4.107, 4.036, 3.966]}, "biaxial_strain_on_(0 0 1)_unless_another_is_named": {"strain_%": [-2.0, -1.0, 0.0, 1.0, 2.0], "stress_GPa": [-26.75, -12.89, 0.0, 11.97, 23.08], "volume_change_per_unit_strain": 1.76, "band_gap_eV": [5.068, 5.2, 5.327, 4.951, 4.59], "rise_of_the_valence_top_beyond_its_mean_slope_meV": [146, 69, 0, 130, 254], "what_spin–orbit_coupling_would_add_to_that_rise_meV": [0, 0, 0, -5, -5], "charge_+1": {"plane": ["(0 1 0)", "(0 1 0)", null, "(0 0 1)", "(0 0 1)"], "change_in_formation_energy_meV": [1680, 848, 0, -736, -1474], "the_same_at_the_conduction_band_meV": [1421, 721, 0, -1112, -2211], "mean_distance_from_Al_to_its_3_nearest_C_Å": [1.869, 1.878, 1.888, 1.898, 1.906], "mean_distance_from_Al_to_its_6_nearest_C_Å": [1.792, 1.803, 1.815, 1.826, 1.838]}, "charge_0": {"change_in_formation_energy_meV": [1676, 838, 0, -839, -1681], "mean_distance_from_Al_to_its_3_nearest_C_Å": [1.822, 1.829, 1.836, 1.843, 1.849], "mean_distance_from_Al_to_its_6_nearest_C_Å": [1.799, 1.81, 1.821, 1.834, 1.847]}, "charge_-1": {"plane": ["(1 0 0)", "(1 0 0)", null, "(0 0 1)", "(0 0 1)"], "change_in_formation_energy_meV": [1484, 742, 0, -1110, -2223], "mean_distance_from_Al_to_its_4_nearest_C_Å": [1.817, 1.829, 1.841, 1.848, 1.856]}, "(+1/0)_above_the_valence_band_eV": [0.531, 0.525, 0.535, 0.431, 0.328], "(0/-1)_above_the_valence_band_eV": [3.844, 3.94, 4.036, 3.765, 3.495]}, "uniaxial_stress_along_[1 1 0]_unless_another_is_named": {"strain_%": [-1.0, 0.0, 1.0], "stress_GPa": [-12.67, 0.0, 11.93], "volume_change_per_unit_strain": 0.87, "band_gap_eV": [5.246, 5.327, 5.129], "rise_of_the_valence_top_beyond_its_mean_slope_meV": [52, 0, 63], "what_spin–orbit_coupling_would_add_to_that_rise_meV": [-4, 0, -4], "charge_+1": {"direction": ["[1 -1 0]", null, "[1 1 0]"], "change_in_formation_energy_meV": [325, 0, -515], "the_same_at_the_conduction_band_meV": [244, 0, -713], "mean_distance_from_Al_to_its_3_nearest_C_Å": [1.882, 1.888, 1.892], "mean_distance_from_Al_to_its_6_nearest_C_Å": [1.81, 1.815, 1.821]}, "charge_0": {"direction": ["[1 -1 0]", null, "[1 1 0]"], "change_in_formation_energy_meV": [264, 0, -558], "mean_distance_from_Al_to_its_3_nearest_C_Å": [1.832, 1.836, 1.84], "mean_distance_from_Al_to_its_6_nearest_C_Å": [1.817, 1.821, 1.828]}, "charge_-1": {"direction": ["[0 1 -1]", null, "[0 1 1]"], "change_in_formation_energy_meV": [239, 0, -571], "mean_distance_from_Al_to_its_4_nearest_C_Å": [1.832, 1.841, 1.844]}, "(+1/0)_above_the_valence_band_eV": [0.474, 0.535, 0.492], "(0/-1)_above_the_valence_band_eV": [4.012, 4.036, 4.024]}}, "run_times": ["r²SCAN relaxation and search for lower states of the perfect supercell, in the DFT code (256 atoms): 114 s on 8 vCPUs (AMD EPYC).", "r²SCAN relaxation, in the DFT code, 7 runs (256 atoms): 53 to 369 s each on 8 vCPUs (AMD EPYC 9755, Intel Xeon).", "HSE06 relaxation and search for lower states of the perfect supercell, in the DFT code (256 atoms): 571 s on 8 vCPUs (AMD EPYC).", "HSE06 relaxation and search for lower states, in the DFT code, 3 runs (256 atoms): 22 to 27 s each on one H100.", "HSE06 relaxations and searches for lower states under strain of the perfect supercell, in the DFT code, 6 runs (256 atoms): 35 to 60 s each on one H200.", "HSE06 relaxations and searches for lower states under strain of the perfect supercell, in the DFT code, 2 runs (256 atoms): 37 to 60 s each on one H100.", "HSE06 relaxations and searches for lower states under strain, in the DFT code, 3 runs (256 atoms): 123 to 154 s each on one H100.", "DD-r²SCAN relaxation and search for lower states of the perfect supercell, in the DFT code (256 atoms): 37 s on one H200.", "DD-r²SCAN relaxation and search for lower states, in the DFT code, 3 runs (256 atoms): 33 to 36 s each on one H100.", "r²SCAN relaxation and search for lower states, in the DFT code, 3 runs (256 atoms): 197 to 227 s each on 8 vCPUs (AMD EPYC 9755)."]}